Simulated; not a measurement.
{"series": "Thermal ALD from MoOCl4 and SiH3N(CH3)2", "what_changes": "the film or its face", "about": "These values are gathered from the members' own records, and the series may have further members that aren't given here. A pair of members is compared in the methods that have both. The methods disagree on it if two put it in opposite orders, each by more than any stated margin, and it's otherwise too close to tell if one is within that margin. Signs are counted likewise. A percentage is null where the mean size is within the margin. Agreement between methods doesn't show that they're right.", "quantities": [{"quantity": "the width of the film's window of self-limited growth up to 400 °C, in K (25 for each temperature in it)", "methods_and_checks": ["Our own mean-field simulations of thermal ALD on one face of the film, every 25 °C from 50 to 650 °C, with rate constants from plane-wave DFT: rev-vdW-DF2's structures and vibrations, and each functional's single points. Doses are 10 Pa of the precursor for 2 s and 100 Pa of each co-reactant for 10 s. optB88-vdW is close kin to rev-vdW-DF2, and RPBE has no dispersion, which can give a molecule a false barrier to landing. The model has only the film's own surface and buries free carbon only where a quantity says so, so it can miss the decomposition that ends a real window. It assumes that by-products never return, so that an uphill cycle can run, that a dose of Si or B limits itself, and that just one layer of a compound film can react in a cycle, and mixes freely. It also assumes that H and a co-reactant's own species don't crowd the precursor's, though in DFT's layers they do. Many windows rest on that, so a note gives rev-vdW-DF2's value with shared crowding where it differs. Each cycle has its own list of steps, whose choice can change a carbon-bearing precursor's growth hundreds of times, and decide whether there is any. A full layer can jam, since a step's products need their whole size in it, which can give a false lack of growth. Growth can be very sensitive to those sizes: making one residue 7% smaller cut one cycle's a hundredfold, and giving fragments that differ only in H their own sizes, in place of one, moved some onsets by over 200 K, in several functionals alike. Growth counts as the film's where it's near its composition, the precursor doesn't go on depositing with its residues, and no one foreign solid stays favoured, with over one atom a nm² of its foreign elements on the face, through all the doses (in unlimited growth, the precursor's) of the last cycle, or of most of the last ones where they swing. One usually is after some dose, so a real film may be impure. Growth doesn't count as self-limited where a longer dose of the precursor, or of a co-reactant with Al or Zn, was found to raise the deposit steeply, to several layers. All four functionals put every checked deposition from a halide, a carbonyl or RuO4 too far uphill, by about half of its enthalpy's mean size, so a lack of growth, or etching, may be false even where they agree. This model missed our pass mark against published processes (70% of each outcome right, and temperatures within 50 K, better than guessing their median and 75% in order). So did an earlier version, whose cases guided its changes. It ran at its own doses, on flat faces, and is fitted to no case, but wasn't built blind to any. Growth counted, self-limited or not, at any temperature that the paper tried, unless one foreign solid stayed favoured. The figures are rev-vdW-DF2's. Its new cases are too few for a pass. Of 6 processes that grew the metal, it grew it in 3, but all of those are just old cases with one more dose. In 6 that grew an oxide or a nitride, it grew no metal, but nothing else either. For 7 precursors, its temperatures of decomposition were a mean 219 K from the published ones (42% of the absolute temperature; +162 K with its sign), or 120 K (23%; +40 K) if their carbon can become graphite, against 85 K for guessing their median. Many of the published ones are only upper bounds, and one is disputed. On the old cases, which are no test of the changes, it grew the metal in 19 of the 24 that did (RPBE in 4, and rev-vdW-DF2 in 2 if every adsorbate crowds every other), and wrongly in 3 of the 11 that didn't. It was off by 78 K (16%; +58 K) in 18 lowest reported temperatures of growth, against 47 K for guessing, and by 267 K (50%; +255 K) in 8 of decomposition, or 126 K (24%; +37 K) with graphite, against 86 K. Temperatures outside 50 to 650 °C count as those ends, and without graphite 9 of the 15 precursors didn't decompose below 650 °C. Most of the processes that grew the metal burn the ligands of Ru, Rh or Ir, and none confirms the model's growth from a chloride, or of a silicide or an aluminide. The model also missed our pass mark on published processes for Co, Cu, Ni, Pt, W and four nitrides, with no silicide or aluminide among them. They were listed beforehand, but the model was then changed after runs on closely related cycles, and a few weren't calculated. In rev-vdW-DF2 it grew the metal in 13 of 15 that did (7 if every adsorbate crowds every other, and 4 in RPBE), though two of those were only a Cu precursor's own decomposition. The count stayed at 13 until more of nitrogen's steps were added, which made it 14, but that came after these results had been seen, so the gain is no test. It grew the metal in just 2 of 12 more that had been set aside as poorer tests. It grew a conducting nitride in 2 of 10 that did, and only from 450 °C. Of 28 that gave an oxide, another nitride or nothing, it wrongly grew the conductor in 11 (4 with that crowding), and nothing in 14. With O₂ or O₃ as the only co-reactant, all 12 processes of Co, Cu, Ni and W really gave oxides, but it gave the metal in 7. It was off by a mean 122 K (23% of the absolute temperature; +89 K with its sign) in 11 lowest reported temperatures of growth, most of all on the nitrides, against 79 K for guessing their median. In 11 temperatures of decomposition, many only bounds and none on Cu or Ni, it was off by 264 K (51%; +264 K), or 135 K (26%; +84 K) with graphite, against 66 K. Those figures count as 650 °C the 2 that didn't grow below that, and the 7 that didn't decompose (1 with graphite)."], "members": [{"member": "Mo₃Si(110)", "note": "MoCl4 or MoOCl3 or SiO leaves as fast as its vapour pressure in the model allows at 550 to 650 °C in rev-vdW-DF2; 50 and 550 to 650 °C in optB88-vdW; 425 to 500 °C in RPBE. That rate is an upper bound, and the pressure can be several powers of ten off, so any etching, onset or end of growth there is unsure. At 100 to 200 °C in RPBE the cycles don't settle, but swing, and their mean is given. Such swings need the model's uniform layer, and may not be real. Up to 400 °C the film is etched as MoOCl3 in only some functionals (125 to 400 °C in RPBE), so that may be their error. In rev-vdW-DF2 at 50 to 125 and 200 to 400 °C a dose converts or removes nearly all of the main solid in the one layer within reach, so with a deeper reach it might go on. Near or below the simulated amounts of O*, DFT's layers rebuild the face or react, so their saturation is unsure, and a real face may go on reacting.", "rev-vdW-DF2": 0.0, "r²SCAN+rVV10": 0.0, "optB88-vdW": 0.0, "RPBE": 0.0}, {"member": "Mo₅Si₃(110)", "note": "SiO leaves as fast as its vapour pressure in the model allows at 550 to 650 °C in rev-vdW-DF2; 550 to 650 °C in optB88-vdW; 425 to 475 °C in RPBE. That rate is an upper bound, and the pressure can be several powers of ten off, so any etching, onset or end of growth there is unsure. At 325 °C in RPBE the cycles don't settle, but swing, and their mean is given. Such swings need the model's uniform layer, and may not be real. Up to 400 °C the film is etched as MoOCl3 in only some functionals (200 to 400 °C in RPBE), so that may be their error. Near or below the simulated amounts of O*, DFT's layers rebuild the face or react, so their saturation is unsure, and a real face may go on reacting.", "rev-vdW-DF2": 0.0, "r²SCAN+rVV10": 0.0, "optB88-vdW": 0.0, "RPBE": 0.0}, {"member": "hexagonal MoSi₂(10-11)", "note": "SiO leaves as fast as its vapour pressure in the model allows at 550 to 650 °C in rev-vdW-DF2; 550 to 650 °C in optB88-vdW. That rate is an upper bound, and the pressure can be several powers of ten off, so any etching, onset or end of growth there is unsure. In rev-vdW-DF2 at 175 to 400 °C a dose converts or removes nearly all of the main solid in the one layer within reach, so with a deeper reach it might go on. Near or below the simulated amounts of Cl* and O*, DFT's layers rebuild the face or react, so their saturation is unsure, and a real face may go on reacting.", "rev-vdW-DF2": 0.0, "r²SCAN+rVV10": 0.0, "optB88-vdW": 0.0, "RPBE": 0.0}, {"member": "tetragonal MoSi₂(110)", "note": "With shared crowding, 0 K. At 400 °C rev-vdW-DF2 favours solid MoO2 after MoOCl4, by 0.55 eV an atom; and SiO2 after SiH3N(CH3)2, by 1.14 eV an atom. The model keeps such atoms on top, for another dose to remove, so a real film may be less pure, or that solid. MoOCl3 or SiO leaves as fast as its vapour pressure in the model allows at 550 to 650 °C in rev-vdW-DF2; 50 and 550 to 650 °C in optB88-vdW; 425 to 525 °C in RPBE. That rate is an upper bound, and the pressure can be several powers of ten off, so any etching, onset or end of growth there is unsure. At 350 °C in rev-vdW-DF2; 400 °C in optB88-vdW the cycles don't settle, but swing, and their mean is given. Such swings need the model's uniform layer, and may not be real. Up to 400 °C the film is etched as MoOCl3 in only some functionals (325 to 400 °C in RPBE), so that may be their error. In rev-vdW-DF2 at 350 to 400 °C a dose converts or removes nearly all of the main solid in the one layer within reach, so with a deeper reach it might go on.", "rev-vdW-DF2": 50.0, "r²SCAN+rVV10": 0.0, "optB88-vdW": 0.0, "RPBE": 0.0}, {"member": "tetragonal MoSi₂(112)", "note": "SiO leaves as fast as its vapour pressure in the model allows at 550 to 650 °C in rev-vdW-DF2; 550 to 650 °C in optB88-vdW. That rate is an upper bound, and the pressure can be several powers of ten off, so any etching, onset or end of growth there is unsure. Up to 400 °C the film is etched as MoOCl3 in only some functionals (175 to 400 °C in RPBE), so that may be their error. Near or below the simulated amounts of Cl* and O*, DFT's layers rebuild the face or react, so their saturation is unsure, and a real face may go on reacting.", "rev-vdW-DF2": 0.0, "r²SCAN+rVV10": 0.0, "optB88-vdW": 0.0, "RPBE": 0.0}], "agreement": {"margin": 25.0, "all methods but RPBE": {"on_each_member's_sign": {"agree": 0, "disagree": 0, "too_close_to_tell": 5}, "on_each_pair's_order": {"agree": 0, "disagree": 0, "too_close_to_tell": 10}}, "all methods": {"on_each_member's_sign": {"agree": 0, "disagree": 0, "too_close_to_tell": 5}, "on_each_pair's_order": {"agree": 0, "disagree": 0, "too_close_to_tell": 10}}, "r²SCAN+rVV10 against rev-vdW-DF2": {"on_each_member's_sign": {"agree": 0, "disagree": 0, "too_close_to_tell": 5}, "on_each_pair's_order": {"agree": 0, "disagree": 0, "too_close_to_tell": 10}, "mean_difference": -10.0, "mean_absolute_difference_as_percent_of_the_mean_size": null, "mean_absolute_difference_in_changes_between_members_as_percent_of_their_mean_size": null}, "optB88-vdW against rev-vdW-DF2": {"on_each_member's_sign": {"agree": 0, "disagree": 0, "too_close_to_tell": 5}, "on_each_pair's_order": {"agree": 0, "disagree": 0, "too_close_to_tell": 10}, "mean_difference": -10.0, "mean_absolute_difference_as_percent_of_the_mean_size": null, "mean_absolute_difference_in_changes_between_members_as_percent_of_their_mean_size": null}, "RPBE against rev-vdW-DF2": {"on_each_member's_sign": {"agree": 0, "disagree": 0, "too_close_to_tell": 5}, "on_each_pair's_order": {"agree": 0, "disagree": 0, "too_close_to_tell": 10}, "mean_difference": -10.0, "mean_absolute_difference_as_percent_of_the_mean_size": null, "mean_absolute_difference_in_changes_between_members_as_percent_of_their_mean_size": null}}}]}